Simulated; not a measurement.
{"formula": "LiRaPo2", "space_group": "P4/nmm", "property": "Bader charges", "method": {"name": "r²SCAN+rVV10, with Bader's analysis of the density", "program": "our DFT code", "known_error": "In our tests on over 100 crystals, our DFT code's and VASP's mean charges of an element differed by 0.01 e in the median, and by about 0.3 e at most, in perchlorates, where our DFT code's match a calculation with all the electrons."}, "notes": ["Sites are numbered by element in the order of the structure's list, and are given only where an element's atoms differ by 0.05 e or more.", "A Bader charge is not an oxidation state: in a salt it's usually smaller, and in an alloy it also counts how the atoms share the space.", "Our own script averages the atoms' charges, and gives any maximum of the density on a bond between two like atoms of a non-metal or metalloid to those atoms.", "Electrons between the atoms, as in an electride, count as an atom's unless the density has a maximum there.", "The values leave out spin–orbit coupling.", "The remaining notes are on the crystal's structure and ground state.", "Nearly all the compounds of Po and Ra from which the hull is built are copies of like elements' compounds, so a missing competing phase is likelier than usual."], "values": {"mean_charges_e": {"Li": 0.87, "Ra": 1.37, "Po": -1.12}, "charges_of_unlike_sites_e": {"Po1": -0.65, "Po2": -1.59}, "mean_basin_volumes_Å3": {"Li": 4.2, "Ra": 33.9, "Po": 52.0}}, "structure": {"origin_choice": 2, "cell": {"a": 4.912, "c": 11.771}, "sites": [["Li", "2a", 0.75, 0.25, 0], ["Ra", "2c", 0.25, 0.25, 0.2706], ["Po", "2b", 0.75, 0.25, 0.5], ["Po", "2c", 0.25, 0.25, 0.865]], "relaxed_in": "r²SCAN+rVV10", "starting_structure": "a guess, made by putting other elements into another crystal's structure, with its cell estimated from like compounds, by learned potentials and a fit to DFT's volumes"}, "ground_state": {"method": "r²SCAN+rVV10", "program": "our DFT code", "energy_above_hull_meV_per_atom": 23, "magnetic_order": "none"}, "run_times": {"this_property": ["Our DFT code, r²SCAN+rVV10 single point with Bader charges (8 atoms, 294 k-points): 52 s on 4 vCPUs (Intel Xeon)."]}}